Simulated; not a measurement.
{"series": "W clusters on monolayer WS₂", "what_changes": "the number of atoms", "about": "These values are gathered from the members' own records, and the series may have further members that aren't given here. A pair of members is compared in the methods that have both. The methods disagree on it if two put it in opposite orders, each by more than any stated margin, and it's otherwise too close to tell if one is within that margin. Signs are counted likewise. A percentage is null where the mean size is within the margin. Agreement between methods doesn't show that they're right.", "quantities": [{"quantity": "heaped less flat, for the whole cluster (positive if flat is lower), in eV", "methods_and_checks": ["Slab DFT in our DFT code, on the lowest flat and heaped clusters that a search with learned potentials and DFT found. Each semilocal method relaxed those, and any hybrid's or VASP's values are single points. A positive binding is a gain. One that breaks or much stretches a bond of the slab counts as reacted, and is used only where no other was found, or where most clusters react. A cluster is heaped if an atom sits on top of others, or stands over 1.2 Å above one and clearly further from the slab, so an upright one counts. Any other is called flat, and can be tilted, puckered or even three-dimensional. Either may be a saddle. This method missed our own marks against measurements. In r²SCAN+rVV10, dimers' binding on metals had a median error of 47% (0.09 eV; always guessing the measured median gives 34%), too strong in 6 of 14, with the right sign in 10 of 11 changes over 0.1 eV. Lone atoms' binding, nearly all on metals, had a median error of 26% (0.53 eV; always guessing the measured median gives 15%), too strong in 21 of 26, with the right sign in 48 of 62 changes over 0.1 eV. Whether the flat cluster of six is the lower gave the observed wetting in 50 of 59 pairs, and wrongly said 'wets' in 9 and 'does not wet' in 0, while guessing that metals alone are wetted gets 50. No nitride, silica or passivated face was among these. The search can miss a form's lowest cluster, and the slab, its mesh or a sheet's cell can be too small. A search of twice the effort from another seed, on 25 random pairs whose surface mostly stays intact, ended over 0.1 eV lower for 8 of 129 structures and as much higher for 1 (by at most 1.2 eV, or 11% of that one's binding against free atoms). It found 6 forms that the first hadn't, and missed 3. With a denser mesh (and a metal one layer thicker) or a wider sheet, the binding per atom of 12 clusters of four against free atoms moved by at most 0.09 eV (2%). Heaped less flat moved by at most 0.11 eV (10% of its mean size), but for one case whose new search missed the lowest heap, by 2.0 eV."], "members": [{"member": "2 atoms", "note": "A reacted structure lies 4.2 eV lower in r²SCAN+rVV10. Its own record lists doubts.", "r²SCAN+rVV10": 0.14, "HSE06+D3(BJ)": 0.23}, {"member": "3 atoms", "note": "Its flat form's atoms differ in height by 1.0 Å, so that form isn't a level layer. A reacted structure lies 1.5 eV lower in r²SCAN+rVV10. Its own record lists doubts.", "r²SCAN+rVV10": 0.08, "PBEsol": 0.07, "rev-vdW-DF2": -0.02}, {"member": "4 atoms", "note": "A reacted structure lies 2.8 eV lower in r²SCAN+rVV10. Its own record lists doubts.", "r²SCAN+rVV10": -1.13, "PBEsol": -1.49, "rev-vdW-DF2": -1.17, "HSE06+D3(BJ)": -1.0}, {"member": "5 atoms", "note": "A reacted structure lies 1.6 eV lower in r²SCAN+rVV10. Its own record lists doubts.", "r²SCAN+rVV10": -2.37, "PBEsol": -2.56, "rev-vdW-DF2": -2.31}, {"member": "6 atoms", "note": "Its own record lists doubts.", "r²SCAN+rVV10": -3.28, "PBEsol": -3.57, "rev-vdW-DF2": -2.98, "HSE06+D3(BJ)": -2.88}], "agreement": {"margin": 0.05, "all methods": {"on_each_member's_sign": {"agree": 4, "disagree": 0, "too_close_to_tell": 1}, "on_each_pair's_order": {"agree": 8, "disagree": 0}}, "PBEsol against r²SCAN+rVV10": {"on_each_member's_sign": {"agree": 4, "disagree": 0}, "on_each_pair's_order": {"agree": 6, "disagree": 0}, "mean_difference": -0.213, "mean_absolute_difference_as_percent_of_the_mean_size": 12.4, "mean_absolute_difference_in_changes_between_members_as_percent_of_their_mean_size": 10.2}, "rev-vdW-DF2 against r²SCAN+rVV10": {"on_each_member's_sign": {"agree": 3, "disagree": 0, "too_close_to_tell": 1}, "on_each_pair's_order": {"agree": 6, "disagree": 0}, "mean_difference": 0.055, "mean_absolute_difference_as_percent_of_the_mean_size": 7.3, "mean_absolute_difference_in_changes_between_members_as_percent_of_their_mean_size": 11.5}, "HSE06+D3(BJ) against r²SCAN+rVV10": {"on_each_member's_sign": {"agree": 3, "disagree": 0}, "on_each_pair's_order": {"agree": 3, "disagree": 0}, "mean_difference": 0.207, "mean_absolute_difference_as_percent_of_the_mean_size": 13.6, "mean_absolute_difference_in_changes_between_members_as_percent_of_their_mean_size": 9.1}}}, {"quantity": "binding of the last atom, against a lone adatom, in eV", "methods_and_checks": ["Slab DFT in our DFT code, on the lowest flat and heaped clusters that a search with learned potentials and DFT found. Each semilocal method relaxed those, and any hybrid's or VASP's values are single points. A positive binding is a gain. One that breaks or much stretches a bond of the slab counts as reacted, and is used only where no other was found, or where most clusters react. A cluster is heaped if an atom sits on top of others, or stands over 1.2 Å above one and clearly further from the slab, so an upright one counts. Any other is called flat, and can be tilted, puckered or even three-dimensional. Either may be a saddle. This method missed our own marks against measurements. In r²SCAN+rVV10, dimers' binding on metals had a median error of 47% (0.09 eV; always guessing the measured median gives 34%), too strong in 6 of 14, with the right sign in 10 of 11 changes over 0.1 eV. Lone atoms' binding, nearly all on metals, had a median error of 26% (0.53 eV; always guessing the measured median gives 15%), too strong in 21 of 26, with the right sign in 48 of 62 changes over 0.1 eV. Whether the flat cluster of six is the lower gave the observed wetting in 50 of 59 pairs, and wrongly said 'wets' in 9 and 'does not wet' in 0, while guessing that metals alone are wetted gets 50. No nitride, silica or passivated face was among these. The search can miss a form's lowest cluster, and the slab, its mesh or a sheet's cell can be too small. A search of twice the effort from another seed, on 25 random pairs whose surface mostly stays intact, ended over 0.1 eV lower for 8 of 129 structures and as much higher for 1 (by at most 1.2 eV, or 11% of that one's binding against free atoms). It found 6 forms that the first hadn't, and missed 3. With a denser mesh (and a metal one layer thicker) or a wider sheet, the binding per atom of 12 clusters of four against free atoms moved by at most 0.09 eV (2%). Heaped less flat moved by at most 0.11 eV (10% of its mean size), but for one case whose new search missed the lowest heap, by 2.0 eV."], "members": [{"member": "2 atoms", "note": "A reacted structure lies 4.2 eV lower in r²SCAN+rVV10. Its own record lists doubts.", "r²SCAN+rVV10": 2.86, "HSE06+D3(BJ)": 2.75}, {"member": "3 atoms", "note": "Its flat form's atoms differ in height by 1.0 Å, so that form isn't a level layer. A reacted structure lies 1.5 eV lower in r²SCAN+rVV10. Its own record lists doubts.", "r²SCAN+rVV10": 3.89}, {"member": "4 atoms", "note": "A reacted structure lies 2.8 eV lower in r²SCAN+rVV10. Its own record lists doubts.", "r²SCAN+rVV10": 5.12}, {"member": "5 atoms", "note": "A reacted structure lies 1.6 eV lower in r²SCAN+rVV10. Its own record lists doubts.", "r²SCAN+rVV10": 4.03}, {"member": "6 atoms", "note": "Its own record lists doubts.", "r²SCAN+rVV10": 5.48}]}, {"quantity": "energy per atom over the bulk metal, in eV", "methods_and_checks": ["Slab DFT in our DFT code, on the lowest flat and heaped clusters that a search with learned potentials and DFT found. Each semilocal method relaxed those, and any hybrid's or VASP's values are single points. A positive binding is a gain. One that breaks or much stretches a bond of the slab counts as reacted, and is used only where no other was found, or where most clusters react. A cluster is heaped if an atom sits on top of others, or stands over 1.2 Å above one and clearly further from the slab, so an upright one counts. Any other is called flat, and can be tilted, puckered or even three-dimensional. Either may be a saddle. This method missed our own marks against measurements. In r²SCAN+rVV10, dimers' binding on metals had a median error of 47% (0.09 eV; always guessing the measured median gives 34%), too strong in 6 of 14, with the right sign in 10 of 11 changes over 0.1 eV. Lone atoms' binding, nearly all on metals, had a median error of 26% (0.53 eV; always guessing the measured median gives 15%), too strong in 21 of 26, with the right sign in 48 of 62 changes over 0.1 eV. Whether the flat cluster of six is the lower gave the observed wetting in 50 of 59 pairs, and wrongly said 'wets' in 9 and 'does not wet' in 0, while guessing that metals alone are wetted gets 50. No nitride, silica or passivated face was among these. The search can miss a form's lowest cluster, and the slab, its mesh or a sheet's cell can be too small. A search of twice the effort from another seed, on 25 random pairs whose surface mostly stays intact, ended over 0.1 eV lower for 8 of 129 structures and as much higher for 1 (by at most 1.2 eV, or 11% of that one's binding against free atoms). It found 6 forms that the first hadn't, and missed 3. With a denser mesh (and a metal one layer thicker) or a wider sheet, the binding per atom of 12 clusters of four against free atoms moved by at most 0.09 eV (2%). Heaped less flat moved by at most 0.11 eV (10% of its mean size), but for one case whose new search missed the lowest heap, by 2.0 eV."], "members": [{"member": "2 atoms", "note": "A reacted structure lies 4.2 eV lower in r²SCAN+rVV10. Its own record lists doubts.", "r²SCAN+rVV10": 5.5}, {"member": "3 atoms", "note": "Its flat form's atoms differ in height by 1.0 Å, so that form isn't a level layer. A reacted structure lies 1.5 eV lower in r²SCAN+rVV10. Its own record lists doubts.", "r²SCAN+rVV10": 4.68, "PBEsol": 4.49}, {"member": "4 atoms", "note": "A reacted structure lies 2.8 eV lower in r²SCAN+rVV10. Its own record lists doubts.", "r²SCAN+rVV10": 3.96, "PBEsol": 3.75, "rev-vdW-DF2": 3.63}, {"member": "5 atoms", "note": "A reacted structure lies 1.6 eV lower in r²SCAN+rVV10. Its own record lists doubts.", "r²SCAN+rVV10": 3.75, "PBEsol": 3.59, "rev-vdW-DF2": 3.45}, {"member": "6 atoms", "note": "Its own record lists doubts.", "r²SCAN+rVV10": 3.37, "PBEsol": 3.18, "rev-vdW-DF2": 3.1}]}]}